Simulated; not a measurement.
{"formula": "RaSe2", "space_group": "C2/c", "property": "Bader charges", "method": {"name": "r²SCAN+rVV10, with Bader's analysis of the density", "program": "our DFT code", "known_error": "In our tests on over 100 crystals, our DFT code's and VASP's mean charges of an element differed by 0.01 e in the median, and by about 0.3 e at most, in perchlorates, where our DFT code's match a calculation with all the electrons."}, "notes": ["A Bader charge is not an oxidation state: in a salt it's usually smaller, and in an alloy it also counts how the atoms share the space.", "Our own script averages the atoms' charges, and gives any maximum of the density on a bond between two like atoms of a non-metal or metalloid to those atoms.", "The values leave out spin–orbit coupling.", "The remaining notes are on the crystal's structure and ground state.", "Nearly all the compounds of Ra from which the hull is built are copies of like elements' compounds, so a missing competing phase is likelier than usual.", "The gap in r²SCAN+rVV10 is typically 20 to 30% too narrow, by our tests."], "caution": "The crystal's structure or ground state is in some doubt; see the notes after the results.", "structure": {"cell": {"a": 9.928, "b": 5.023, "c": 9.644, "beta": 117.74}, "sites": [["Ra", "4e", 0, 0.1336, 0.25], ["Se", "8f", 0.1568, 0.3655, 0.0253]], "relaxed_in": "r²SCAN+rVV10", "starting_structure": "a guess, made by putting other elements into another crystal's structure, with its cell estimated from like compounds, by learned potentials and a fit to DFT's volumes"}, "values": {"mean_charges_e": {"Ra": 1.5, "Se": -0.75}, "mean_basin_volumes_Å3": {"Ra": 32.3, "Se": 37.1}}, "ground_state": {"method": "r²SCAN+rVV10", "program": "our DFT code", "energy_above_hull_meV_per_atom": 14, "magnetic_order": "none"}, "notes_on_the_results": {"notes": ["The remaining notes are on the crystal's structure and ground state.", "The crystal's relaxation moved far from the starting structure."]}, "run_times": {"this_property": ["Our DFT code, r²SCAN+rVV10 single point with Bader charges (6 atoms, 192 k-points): 50 s on 4 vCPUs (Intel Xeon)."]}}